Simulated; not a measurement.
{"series": "Interstitials diffusing along the coincidence interface of Si-terminated CoSi2(111) with two sheets of graphene", "what_changes": "the moving element", "about": "These values are gathered from the members' own records, and the series may have further members that aren't given here. A pair of members is compared in the methods that have both. The methods disagree on it if two put it in opposite orders, each by more than any stated margin, and it's otherwise too close to tell if one is within that margin. Signs are counted likewise. A percentage is null where the mean size is within the margin. Agreement between methods doesn't show that they're right.", "quantities": [{"quantity": "migration barrier in the easiest direction, in eV", "methods_and_checks": ["r²SCAN+rVV10 forms and saddles in the DFT code, from a learned potential's search, with the other methods as single points on those structures, scaled to their own lattices. They're at 0 K, with one defect in a small periodic cell. Each migration barrier counts from the lowest state in its own cell, so an interface that binds the mover can have a higher one than the crystal and still carry more. A migration barrier leaves out the cost of forming the defect. Antisites weren't sought beside a guest, while one of the host's own defects stands for any small group that was found with that atom less or more. Guests weren't tried inside the liner or cap. This sort missed its lab check, of activation energies along wires' interfaces. Differences between liners or caps were off by 0.39 eV, or 128% of their measured size. Real liners and caps are often amorphous, and ours are crystals. "], "members": [{"member": "H as an interstitial", "r²SCAN+rVV10": 0.65, "rev-vdW-DF2": 0.55, "RPBE+D4": 0.7}, {"member": "C as an interstitial", "note": "At the interface its lowest form is C on Co and what that has displaced, which in r²SCAN+rVV10 is 0.45 eV under the lowest listed one with no antisite. In the perfect crystal its lowest form is C on Co and what that has displaced, which in r²SCAN+rVV10 is 1.03 eV under the lowest listed one with no antisite. For C as an interstitial, at the interface: its lowest form has an atom on another element's site, and might come apart. Such forms weren't sought systematically, so other cells may have one that was missed. In r²SCAN+rVV10, at the relaxations' settings, it lies 0.38 eV under the lowest relaxed form with none, from which its barriers would be that much lower. Its routes don't pass that form, so its barriers assume equilibrium between the forms, and leaving it may take more. For C as an interstitial, at the interface: its lowest form also has Co of the clean cell over 0.7 Å from any site, as when the guest pushes an atom aside or takes its place, or the other material flexes.", "r²SCAN+rVV10": 1.01, "rev-vdW-DF2": 0.72, "RPBE+D4": 1.17}, {"member": "N as an interstitial", "note": "For N as an interstitial, at the interface: its lowest form also has Co of the clean cell over 0.7 Å from any site, as when the guest pushes an atom aside or takes its place, or the other material flexes. Its routes don't pass that form, so its barriers assume equilibrium between the forms, and leaving it may take more.", "r²SCAN+rVV10": 1.16, "rev-vdW-DF2": 0.9, "RPBE+D4": 1.61}, {"member": "O as an interstitial", "r²SCAN+rVV10": 0.58, "rev-vdW-DF2": 0.58, "RPBE+D4": 0.48}, {"member": "the Si interstitial", "note": "At the interface its lowest form is Si on Co and what that has displaced, which in r²SCAN+rVV10 is 0.35 eV under the lowest listed one with no antisite. In the perfect crystal its lowest form is Si on Co and what that has displaced, which in r²SCAN+rVV10 is 0.97 eV under the lowest listed one with no antisite. For the Si interstitial, at the interface: its lowest form has an atom on another element's site, and might come apart. For the Si interstitial, at the interface: in RPBE+D4, the program warns that its dispersion energy at its highest point along [-101] may not compare with other structures'.", "r²SCAN+rVV10": 1.75, "rev-vdW-DF2": 1.38, "RPBE+D4": 1.9}, {"member": "the Co interstitial", "note": "For the Co interstitial, at the interface: the final single point at its highest point along [-101] is magnetic, which lowers it by 0.55 eV in r²SCAN+rVV10, 0.08 eV in rev-vdW-DF2 and 0.12 eV in RPBE+D4, and it wasn't relaxed in that state. For the Co interstitial, at the interface: the final single points moved its barrier along [-101] by -0.46 eV, or 23%, so another route might be lower at their settings.", "r²SCAN+rVV10": 1.55, "rev-vdW-DF2": 1.73, "RPBE+D4": 2.07}], "agreement": {"margin": 0.05, "all methods": {"on_each_member's_sign": {"agree": 6, "disagree": 0}, "on_each_pair's_order": {"agree": 13, "disagree": 1, "too_close_to_tell": 1}}, "rev-vdW-DF2 against r²SCAN+rVV10": {"on_each_member's_sign": {"agree": 6, "disagree": 0}, "on_each_pair's_order": {"agree": 13, "disagree": 1, "too_close_to_tell": 1}, "mean_difference": -0.14, "mean_absolute_difference_as_percent_of_the_mean_size": 17.9, "mean_absolute_difference_in_changes_between_members_as_percent_of_their_mean_size": 43.4}, "RPBE+D4 against r²SCAN+rVV10": {"on_each_member's_sign": {"agree": 6, "disagree": 0}, "on_each_pair's_order": {"agree": 14, "disagree": 1}, "mean_difference": 0.205, "mean_absolute_difference_as_percent_of_the_mean_size": 21.3, "mean_absolute_difference_in_changes_between_members_as_percent_of_their_mean_size": 49.5}}}, {"quantity": "segregation energy of the lowest state, in eV (negative where it's bound)", "methods_and_checks": [{"for": ["H as an interstitial", "C as an interstitial", "O as an interstitial", "the Co interstitial"], "about": "r²SCAN+rVV10 forms and saddles in the DFT code, from a learned potential's search, with the other methods as single points on those structures, scaled to their own lattices. They're at 0 K, with one defect in a small periodic cell. Each migration barrier counts from the lowest state in its own cell, so an interface that binds the mover can have a higher one than the crystal and still carry more. A migration barrier leaves out the cost of forming the defect. Antisites weren't sought beside a guest, while one of the host's own defects stands for any small group that was found with that atom less or more. Guests weren't tried inside the liner or cap. This sort missed its lab check, of activation energies along wires' interfaces. Differences between liners or caps were off by 0.39 eV, or 128% of their measured size. Real liners and caps are often amorphous, and ours are crystals. "}, {"for": ["the Si interstitial"], "about": "r²SCAN+rVV10 forms and saddles in the DFT code, from a learned potential's search, with the other methods as single points on those structures, scaled to their own lattices. They're at 0 K, with one defect in a small periodic cell. Each migration barrier counts from the lowest state in its own cell, so an interface that binds the mover can have a higher one than the crystal and still carry more. A migration barrier leaves out the cost of forming the defect. Antisites weren't sought beside a guest, while one of the host's own defects stands for any small group that was found with that atom less or more. Guests weren't tried inside the liner or cap. This sort missed its lab check, of activation energies along wires' interfaces. Differences between liners or caps were off by 0.39 eV, or 128% of their measured size. Real liners and caps are often amorphous, and ours are crystals. The perfect crystal's energy, from which a segregation energy counts, is corrected to a cell of 324 sites, by r²SCAN's change there, in every method. "}], "members": [{"member": "H as an interstitial", "r²SCAN+rVV10": -1.4, "rev-vdW-DF2": -1.26, "RPBE+D4": -1.29}, {"member": "C as an interstitial", "note": "At the interface its lowest form is C on Co and what that has displaced, which in r²SCAN+rVV10 is 0.45 eV under the lowest listed one with no antisite. In the perfect crystal its lowest form is C on Co and what that has displaced, which in r²SCAN+rVV10 is 1.03 eV under the lowest listed one with no antisite. For C as an interstitial, at the interface: its lowest form has an atom on another element's site, and might come apart. Such forms weren't sought systematically, so other cells may have one that was missed. In r²SCAN+rVV10, at the relaxations' settings, it lies 0.38 eV under the lowest relaxed form with none, from which its barriers would be that much lower. Its routes don't pass that form, so its barriers assume equilibrium between the forms, and leaving it may take more. For C as an interstitial, at the interface: its lowest form also has Co of the clean cell over 0.7 Å from any site, as when the guest pushes an atom aside or takes its place, or the other material flexes. For C as an interstitial, in the perfect crystal: its lowest form has an atom on another element's site, and might come apart. Such forms weren't sought systematically, so other cells may have one that was missed. In r²SCAN+rVV10, at the relaxations' settings, it lies 0.95 eV under the lowest relaxed form with none, from which its barriers would be that much lower. Its routes don't pass that form, so its barriers assume equilibrium between the forms, and leaving it may take more. For C as an interstitial, in the perfect crystal: its lowest form also has Co of the clean cell over 0.7 Å from any site, as when the guest pushes an atom aside or takes its place. ", "r²SCAN+rVV10": -0.95, "rev-vdW-DF2": -0.92, "RPBE+D4": -0.91}, {"member": "O as an interstitial", "r²SCAN+rVV10": -1.48, "rev-vdW-DF2": -1.37, "RPBE+D4": -1.86}, {"member": "the Si interstitial", "note": "At the interface its lowest form is Si on Co and what that has displaced, which in r²SCAN+rVV10 is 0.35 eV under the lowest listed one with no antisite. In the perfect crystal its lowest form is Si on Co and what that has displaced, which in r²SCAN+rVV10 is 0.97 eV under the lowest listed one with no antisite. For the Si interstitial, at the interface: its lowest form has an atom on another element's site, and might come apart. For the Si interstitial, at the interface: in RPBE+D4, the program warns that its dispersion energy at its highest point along [-101] may not compare with other structures'. For the Si interstitial, in the perfect crystal: its lowest form has an atom on another element's site, and might come apart.", "r²SCAN+rVV10": -1.5, "rev-vdW-DF2": -1.42, "RPBE+D4": -1.6}, {"member": "the Co interstitial", "note": "For the Co interstitial, at the interface: the final single point at its highest point along [-101] is magnetic, which lowers it by 0.55 eV in r²SCAN+rVV10, 0.08 eV in rev-vdW-DF2 and 0.12 eV in RPBE+D4, and it wasn't relaxed in that state. For the Co interstitial, at the interface: the final single points moved its barrier along [-101] by -0.46 eV, or 23%, so another route might be lower at their settings. For the Co interstitial, in the perfect crystal: in RPBE+D4, the program warns that its dispersion energy at its highest point in any direction may not compare with other structures'. ", "r²SCAN+rVV10": -0.23, "rev-vdW-DF2": -0.25, "RPBE+D4": -0.19}], "agreement": {"margin": 0.05, "all methods": {"on_each_member's_sign": {"agree": 5, "disagree": 0}, "on_each_pair's_order": {"agree": 9, "disagree": 0, "too_close_to_tell": 1}}, "rev-vdW-DF2 against r²SCAN+rVV10": {"on_each_member's_sign": {"agree": 5, "disagree": 0}, "on_each_pair's_order": {"agree": 9, "disagree": 0, "too_close_to_tell": 1}, "mean_difference": 0.068, "mean_absolute_difference_as_percent_of_the_mean_size": 6.8, "mean_absolute_difference_in_changes_between_members_as_percent_of_their_mean_size": 13.0}, "RPBE+D4 against r²SCAN+rVV10": {"on_each_member's_sign": {"agree": 5, "disagree": 0}, "on_each_pair's_order": {"agree": 9, "disagree": 0, "too_close_to_tell": 1}, "mean_difference": -0.058, "mean_absolute_difference_as_percent_of_the_mean_size": 12.1, "mean_absolute_difference_in_changes_between_members_as_percent_of_their_mean_size": 36.5}}}, {"quantity": "migration barrier in the easiest direction less the perfect crystal's, in eV", "methods_and_checks": ["r²SCAN+rVV10 forms and saddles in the DFT code, from a learned potential's search, with the other methods as single points on those structures, scaled to their own lattices. They're at 0 K, with one defect in a small periodic cell. Each migration barrier counts from the lowest state in its own cell, so an interface that binds the mover can have a higher one than the crystal and still carry more. A migration barrier leaves out the cost of forming the defect. Antisites weren't sought beside a guest, while one of the host's own defects stands for any small group that was found with that atom less or more. Guests weren't tried inside the liner or cap. This sort missed its lab check, of activation energies along wires' interfaces. Differences between liners or caps were off by 0.39 eV, or 128% of their measured size. Real liners and caps are often amorphous, and ours are crystals. "], "members": [{"member": "H as an interstitial", "r²SCAN+rVV10": 0.43, "rev-vdW-DF2": 0.32, "RPBE+D4": 0.36}, {"member": "C as an interstitial", "note": "At the interface its lowest form is C on Co and what that has displaced, which in r²SCAN+rVV10 is 0.45 eV under the lowest listed one with no antisite. In the perfect crystal its lowest form is C on Co and what that has displaced, which in r²SCAN+rVV10 is 1.03 eV under the lowest listed one with no antisite. For C as an interstitial, at the interface: its lowest form has an atom on another element's site, and might come apart. Such forms weren't sought systematically, so other cells may have one that was missed. In r²SCAN+rVV10, at the relaxations' settings, it lies 0.38 eV under the lowest relaxed form with none, from which its barriers would be that much lower. Its routes don't pass that form, so its barriers assume equilibrium between the forms, and leaving it may take more. For C as an interstitial, at the interface: its lowest form also has Co of the clean cell over 0.7 Å from any site, as when the guest pushes an atom aside or takes its place, or the other material flexes. For C as an interstitial, in the perfect crystal: its lowest form has an atom on another element's site, and might come apart. Such forms weren't sought systematically, so other cells may have one that was missed. In r²SCAN+rVV10, at the relaxations' settings, it lies 0.95 eV under the lowest relaxed form with none, from which its barriers would be that much lower. Its routes don't pass that form, so its barriers assume equilibrium between the forms, and leaving it may take more. For C as an interstitial, in the perfect crystal: its lowest form also has Co of the clean cell over 0.7 Å from any site, as when the guest pushes an atom aside or takes its place. ", "r²SCAN+rVV10": -0.62, "rev-vdW-DF2": -0.41, "RPBE+D4": -0.74}, {"member": "O as an interstitial", "r²SCAN+rVV10": -0.56, "rev-vdW-DF2": -0.3, "RPBE+D4": -0.4}, {"member": "the Si interstitial", "note": "At the interface its lowest form is Si on Co and what that has displaced, which in r²SCAN+rVV10 is 0.35 eV under the lowest listed one with no antisite. In the perfect crystal its lowest form is Si on Co and what that has displaced, which in r²SCAN+rVV10 is 0.97 eV under the lowest listed one with no antisite. For the Si interstitial, at the interface: its lowest form has an atom on another element's site, and might come apart. For the Si interstitial, at the interface: in RPBE+D4, the program warns that its dispersion energy at its highest point along [-101] may not compare with other structures'. For the Si interstitial, in the perfect crystal: its lowest form has an atom on another element's site, and might come apart.", "r²SCAN+rVV10": -1.35, "rev-vdW-DF2": -1.24, "RPBE+D4": -1.08}, {"member": "the Co interstitial", "note": "For the Co interstitial, at the interface: the final single point at its highest point along [-101] is magnetic, which lowers it by 0.55 eV in r²SCAN+rVV10, 0.08 eV in rev-vdW-DF2 and 0.12 eV in RPBE+D4, and it wasn't relaxed in that state. For the Co interstitial, at the interface: the final single points moved its barrier along [-101] by -0.46 eV, or 23%, so another route might be lower at their settings. For the Co interstitial, in the perfect crystal: in RPBE+D4, the program warns that its dispersion energy at its highest point in any direction may not compare with other structures'. ", "r²SCAN+rVV10": -1.19, "rev-vdW-DF2": -0.68, "RPBE+D4": -0.7}], "agreement": {"margin": 0.05, "all methods": {"on_each_member's_sign": {"agree": 5, "disagree": 0}, "on_each_pair's_order": {"agree": 9, "disagree": 0, "too_close_to_tell": 1}}, "rev-vdW-DF2 against r²SCAN+rVV10": {"on_each_member's_sign": {"agree": 5, "disagree": 0}, "on_each_pair's_order": {"agree": 10, "disagree": 0}, "mean_difference": 0.196, "mean_absolute_difference_as_percent_of_the_mean_size": 28.9, "mean_absolute_difference_in_changes_between_members_as_percent_of_their_mean_size": 33.2}, "RPBE+D4 against r²SCAN+rVV10": {"on_each_member's_sign": {"agree": 5, "disagree": 0}, "on_each_pair's_order": {"agree": 9, "disagree": 0, "too_close_to_tell": 1}, "mean_difference": 0.146, "mean_absolute_difference_as_percent_of_the_mean_size": 26.7, "mean_absolute_difference_in_changes_between_members_as_percent_of_their_mean_size": 37.2}}}, {"quantity": "activation energy of that mover's dilute flux in the easiest direction less the perfect crystal's, in eV (with the segregation energy counted)", "methods_and_checks": [{"for": ["H as an interstitial", "C as an interstitial", "O as an interstitial", "the Co interstitial"], "about": "r²SCAN+rVV10 forms and saddles in the DFT code, from a learned potential's search, with the other methods as single points on those structures, scaled to their own lattices. They're at 0 K, with one defect in a small periodic cell. Each migration barrier counts from the lowest state in its own cell, so an interface that binds the mover can have a higher one than the crystal and still carry more. A migration barrier leaves out the cost of forming the defect. Antisites weren't sought beside a guest, while one of the host's own defects stands for any small group that was found with that atom less or more. Guests weren't tried inside the liner or cap. This sort missed its lab check, of activation energies along wires' interfaces. Differences between liners or caps were off by 0.39 eV, or 128% of their measured size. Real liners and caps are often amorphous, and ours are crystals. "}, {"for": ["the Si interstitial"], "about": "r²SCAN+rVV10 forms and saddles in the DFT code, from a learned potential's search, with the other methods as single points on those structures, scaled to their own lattices. They're at 0 K, with one defect in a small periodic cell. Each migration barrier counts from the lowest state in its own cell, so an interface that binds the mover can have a higher one than the crystal and still carry more. A migration barrier leaves out the cost of forming the defect. Antisites weren't sought beside a guest, while one of the host's own defects stands for any small group that was found with that atom less or more. Guests weren't tried inside the liner or cap. This sort missed its lab check, of activation energies along wires' interfaces. Differences between liners or caps were off by 0.39 eV, or 128% of their measured size. Real liners and caps are often amorphous, and ours are crystals. The perfect crystal's energy, from which a segregation energy counts, is corrected to a cell of 324 sites, by r²SCAN's change there, in every method. "}], "members": [{"member": "H as an interstitial", "r²SCAN+rVV10": -0.97, "rev-vdW-DF2": -0.94, "RPBE+D4": -0.92}, {"member": "C as an interstitial", "note": "At the interface its lowest form is C on Co and what that has displaced, which in r²SCAN+rVV10 is 0.45 eV under the lowest listed one with no antisite. In the perfect crystal its lowest form is C on Co and what that has displaced, which in r²SCAN+rVV10 is 1.03 eV under the lowest listed one with no antisite. For C as an interstitial, at the interface: its lowest form has an atom on another element's site, and might come apart. Such forms weren't sought systematically, so other cells may have one that was missed. In r²SCAN+rVV10, at the relaxations' settings, it lies 0.38 eV under the lowest relaxed form with none, from which its barriers would be that much lower. Its routes don't pass that form, so its barriers assume equilibrium between the forms, and leaving it may take more. For C as an interstitial, at the interface: its lowest form also has Co of the clean cell over 0.7 Å from any site, as when the guest pushes an atom aside or takes its place, or the other material flexes. For C as an interstitial, in the perfect crystal: its lowest form has an atom on another element's site, and might come apart. Such forms weren't sought systematically, so other cells may have one that was missed. In r²SCAN+rVV10, at the relaxations' settings, it lies 0.95 eV under the lowest relaxed form with none, from which its barriers would be that much lower. Its routes don't pass that form, so its barriers assume equilibrium between the forms, and leaving it may take more. For C as an interstitial, in the perfect crystal: its lowest form also has Co of the clean cell over 0.7 Å from any site, as when the guest pushes an atom aside or takes its place. ", "r²SCAN+rVV10": -1.57, "rev-vdW-DF2": -1.33, "RPBE+D4": -1.65}, {"member": "O as an interstitial", "r²SCAN+rVV10": -2.04, "rev-vdW-DF2": -1.66, "RPBE+D4": -2.26}, {"member": "the Si interstitial", "note": "At the interface its lowest form is Si on Co and what that has displaced, which in r²SCAN+rVV10 is 0.35 eV under the lowest listed one with no antisite. In the perfect crystal its lowest form is Si on Co and what that has displaced, which in r²SCAN+rVV10 is 0.97 eV under the lowest listed one with no antisite. For the Si interstitial, at the interface: its lowest form has an atom on another element's site, and might come apart. For the Si interstitial, at the interface: in RPBE+D4, the program warns that its dispersion energy at its highest point along [-101] may not compare with other structures'. For the Si interstitial, in the perfect crystal: its lowest form has an atom on another element's site, and might come apart.", "r²SCAN+rVV10": -2.85, "rev-vdW-DF2": -2.66, "RPBE+D4": -2.68}, {"member": "the Co interstitial", "note": "For the Co interstitial, at the interface: the final single point at its highest point along [-101] is magnetic, which lowers it by 0.55 eV in r²SCAN+rVV10, 0.08 eV in rev-vdW-DF2 and 0.12 eV in RPBE+D4, and it wasn't relaxed in that state. For the Co interstitial, at the interface: the final single points moved its barrier along [-101] by -0.46 eV, or 23%, so another route might be lower at their settings. For the Co interstitial, in the perfect crystal: in RPBE+D4, the program warns that its dispersion energy at its highest point in any direction may not compare with other structures'. ", "r²SCAN+rVV10": -1.42, "rev-vdW-DF2": -0.94, "RPBE+D4": -0.89}], "agreement": {"margin": 0.05, "all methods": {"on_each_member's_sign": {"agree": 5, "disagree": 0}, "on_each_pair's_order": {"agree": 9, "disagree": 0, "too_close_to_tell": 1}}, "rev-vdW-DF2 against r²SCAN+rVV10": {"on_each_member's_sign": {"agree": 5, "disagree": 0}, "on_each_pair's_order": {"agree": 9, "disagree": 0, "too_close_to_tell": 1}, "mean_difference": 0.264, "mean_absolute_difference_as_percent_of_the_mean_size": 14.9, "mean_absolute_difference_in_changes_between_members_as_percent_of_their_mean_size": 24.9}, "RPBE+D4 against r²SCAN+rVV10": {"on_each_member's_sign": {"agree": 5, "disagree": 0}, "on_each_pair's_order": {"agree": 9, "disagree": 0, "too_close_to_tell": 1}, "mean_difference": 0.09, "mean_absolute_difference_as_percent_of_the_mean_size": 11.9, "mean_absolute_difference_in_changes_between_members_as_percent_of_their_mean_size": 40.0}}}]}